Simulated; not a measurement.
{"material": "P4/mbm RbAlF₄(001) on 4H SiC(11-20)", "family": "junctions of semiconductors and insulators", "design": {"substrate": "SiC 4H", "film": "RbAlF4", "fit": 1}, "method": "One abrupt interface between two stoichiometric slabs in vacuum, at 0 K, with the film strained to the substrate. Indices are on the axes of each space group's standard setting. Each crystal was relaxed beforehand in r²SCAN+rVV10 in VASP. The learned potential PET-MAD ranked its faces and endings, and with D3 chose the arrangement, and but for magnetic metals and some other magnets set the film's thinning and inner displacements and each slab's far face, which DFT holds as they are. r²SCAN+rVV10 in our DFT code (PAW, 480 eV, dipole correction) relaxed up to 6 Å on each side of the interface, and the same atoms of each slab alone, for up to three pairs of endings. The values are those of the pair with the highest work of separation less the cost of its two cuts, which is the potential's less what the bare slabs gain in DFT. Band edges are those of the unstrained bulk crystals in HSE06, plus any spin–orbit shift from r²SCAN in VASP, lined up by the atoms' potentials in each slab's middle, and followed to the interface along any field there.", "check_against_measurements": {"summary": "The valence offsets were compared with published measurements on 103 pairs, whatever face was measured, and the conduction offsets on 40, many of them derived from measured gaps. They were 0.91 and 0.93 eV off (root mean square). Half of the valence offsets were within 0.38 eV, but 19 missed by over 1 eV, and the worst by 3.9 eV. Sorted afterwards, those with a face that is said to be made neutral by a partly filled plane, or with a warning of a field, did no better than predicting no change, and those with a gap of over 6 eV were about 1.2 eV off. The work and the dipole are unchecked. About a fifth of the library was added after this comparison: most of its magnets, ordered alloys and semimetals, every crystal of over 24 atoms, and those with Pr, Nd or a noble gas.", "properties": {"valence offset": {"bar": "missed, with a mean error in a change of 0.92 eV, against a bar of 0.35 and 1.76 for predicting no change", "least_change_taken_as_resolved": "0.95 eV"}, "conduction offset": {"bar": "missed, with a mean error in a change of 0.70 eV, against a bar of 0.35 and 1.42 for predicting no change", "least_change_taken_as_resolved": "0.95 eV"}}}, "warnings": ["Nothing tests how far the two crystals would react in time, or whether this interface could be grown. Other faces, endings or oxygen contents can give very different values."], "caution": "Some of these results are doubtful; see the notes after them.", "substrate": {"formula": "SiC", "space_group": "P6_3mc (4H)", "lattice_lengths_A": [3.074, 3.074, 10.063], "face": "(11-20)", "cells_in_the_ending": 1, "outer_planes_before_relaxing": "Si₄C₄, Si₄C₄ at 1.5 Å", "on_the_relaxed_bare_face": "each element's outermost atom lies at a depth of 0.0 Å for C and 0.2 Å for Si", "hse06_gap_eV": 3.14, "r2scan_rvv10_gap_without_spin_orbit_coupling_eV": 2.57, "spin_orbit_coupling_included": false, "bare_ionisation_energy_eV": 6.57, "bare_electron_affinity_eV": 3.43}, "film": {"formula": "RbAlF4", "space_group": "P4/mbm", "lattice_lengths_A": [5.074, 5.074, 6.233], "face": "(001)", "cells_in_the_ending": 1, "outer_planes_before_relaxing": "Rb, F₂ at 1.4 Å (the cut goes through a plane of Rb₂, and leaves it partly filled, with Rb)", "on_the_relaxed_bare_face": "each element's outermost atom lies at a depth of 0.0 Å for Rb, 0.7 Å for F and 2.5 Å for Al", "note": "The lattice lengths are the unstrained crystal's, and the bare levels the strained film's.", "hse06_gap_eV": 9.66, "r2scan_rvv10_gap_without_spin_orbit_coupling_eV": 8.23, "spin_orbit_coupling_included": true, "bare_ionisation_energy_eV": 7.62, "bare_electron_affinity_eV": -2.04}, "fit": "2 cells of RbAlF₄(001) on 1 of SiC(11-20), with [100] along [1-100], in 53.6 Å² and 168 atoms; the film is strained by +4.9% and −0.9% in the plane and −0.8% along its normal", "values": {"valence_offset_eV": -1.68, "conduction_offset_eV": 4.84, "work_of_separation_J_per_m2": 0.2, "shortest_distance_across_A": 3.17, "interface_dipole_eV": -0.63, "alignment": "straddling (type I), with the lower conduction edge in SiC and the higher valence edge in SiC"}, "standard_errors": {}, "definitions": {"valence_offset_eV": "The film's valence edge less the substrate's.", "conduction_offset_eV": "The film's conduction edge less the substrate's.", "work_of_separation_J_per_m2": "The energy to part the interface into two relaxed slabs, with the film still strained.", "shortest_distance_across_A": "The shortest distance between an atom of the substrate and one of the film.", "interface_dipole_eV": "How far joining raises the film's levels against the substrate's, from where a common vacuum level puts them."}, "search": ["the learned potential PET-MAD, with D3's dispersion, relaxed 32 placings, and has a work of separation of 0.23 J/m² for this one", "SiC ends, before relaxing and in one cell of its face, in Si₄C₄, Si₄C₄ at 1.5 Å", "RbAlF₄ ends, before relaxing and in one cell of its face, in Rb, F₂ at 1.4 Å (the cut goes through a plane of Rb₂, and leaves it partly filled, with Rb)"], "other_endings": [], "bonding": "shortest distance across 3.17 Å (Rb–C, the film's atom first); contacts within 1.17 times their covalent radii and 0.7 Å of both atoms' shortest: Rb–C 3.7 per nm² at 3.17–3.20 Å, Rb–Si 1.9 per nm² at 3.84 Å", "structure": {"cell_A": [[5.324, 0.0, 0.0], [0.0, 10.063, 0.0], [0.0, 0.0, 50.4]], "symbols": "Si Si Si Si C C C C Si Si Si Si C C C C Si Si Si Si C C C C Si Si Si Si C C C C Si Si Si Si C C C C Si Si Si Si C C C C Si Si Si Si C C C C Si Si Si Si C C C C Si Si Si Si C C C C Si Si Si Si C C C C Si Si Si Si C C C C Si Si Si Si C C C C Rb F F Al Al F F F F F F Rb Rb F F Al Al F F F F F F Rb Rb F F Al Al F F F F F F Rb Rb F F Al Al F F F F F F Rb Rb F F Al Al F F F F F F Rb Rb F F Al Al F F F F F F Rb", "substrate_atoms": 96, "positions_from_the_learned_potential_A": [[2.85, 0.12, 6.9], [2.47, 5.15, 6.9], [1.08, 2.62, 6.92], [4.24, 7.65, 6.93], [2.64, 1.85, 6.66], [2.68, 6.88, 6.66], [0.9, 4.35, 6.74], [4.42, 9.38, 6.74], [0.02, 10.05, 8.17], [5.3, 5.02, 8.17], [3.54, 2.51, 8.15], [1.78, 7.54, 8.15], [5.3, 1.87, 8.19], [0.02, 6.9, 8.19], [3.55, 4.39, 8.19], [1.77, 9.42, 8.19], [2.67, 10.06, 9.76], [2.65, 5.03, 9.76], [0.88, 2.52, 9.76], [4.44, 7.55, 9.76], [2.66, 1.89, 9.73], [2.66, 6.92, 9.73], [0.87, 4.41, 9.74], [4.45, 9.44, 9.75], [0.0, 10.06, 11.28], [5.32, 5.03, 11.28], [3.55, 2.51, 11.28], [1.78, 7.54, 11.28], [5.32, 1.88, 11.28], [0.0, 6.91, 11.28], [3.55, 4.41, 11.28], [1.78, 9.44, 11.28], [2.66, 10.06, 12.82], [2.66, 5.03, 12.82], [0.89, 2.52, 12.82], [4.44, 7.55, 12.82], [2.66, 1.88, 12.82], [2.66, 6.92, 12.82], [0.89, 4.41, 12.82], [4.44, 9.44, 12.82], [0.0, 10.06, 14.35], [0.0, 5.03, 14.35], [3.55, 2.52, 14.35], [1.77, 7.55, 14.35], [0.0, 1.88, 14.35], [0.0, 6.92, 14.35], [3.55, 4.41, 14.35], [1.77, 9.44, 14.35], [2.66, 10.06, 15.89], [2.66, 5.03, 15.89], [0.89, 2.52, 15.89], [4.44, 7.55, 15.89], [2.66, 1.88, 15.89], [2.66, 6.92, 15.89], [0.89, 4.41, 15.89], [4.44, 9.44, 15.89], [0.0, 10.06, 17.43], [0.0, 5.03, 17.43], [3.55, 2.52, 17.43], [1.77, 7.55, 17.43], [0.0, 1.88, 17.43], [0.0, 6.92, 17.43], [3.55, 4.41, 17.43], [1.77, 9.44, 17.43], [2.66, 10.06, 18.96], [2.66, 5.03, 18.96], [0.88, 2.51, 18.97], [4.44, 7.54, 18.97], [2.66, 1.88, 18.96], [2.67, 6.91, 18.96], [0.89, 4.41, 18.97], [4.44, 9.44, 18.96], [0.01, 10.06, 20.48], [5.31, 5.03, 20.48], [3.55, 2.52, 20.48], [1.78, 7.55, 20.48], [0.0, 1.88, 20.51], [5.32, 6.92, 20.52], [3.54, 4.41, 20.5], [1.79, 9.44, 20.5], [2.67, 10.05, 22.06], [2.65, 5.02, 22.06], [0.88, 2.51, 22.1], [4.44, 7.54, 22.1], [2.64, 1.87, 22.06], [2.68, 6.9, 22.05], [0.9, 4.39, 22.05], [4.43, 9.42, 22.05], [0.18, 0.13, 23.33], [5.14, 5.16, 23.33], [3.76, 2.63, 23.31], [1.57, 7.66, 23.31], [5.31, 1.85, 23.6], [0.01, 6.88, 23.6], [3.57, 4.36, 23.52], [1.75, 9.39, 23.52], [5.23, 2.8, 43.74], [5.21, 5.32, 43.0], [2.56, 2.78, 43.01], [5.21, 5.31, 41.23], [2.55, 2.79, 41.25], [4.06, 3.87, 41.24], [1.04, 1.71, 41.24], [3.73, 1.37, 41.22], [1.37, 4.21, 41.25], [5.22, 5.3, 39.48], [2.54, 2.8, 39.5], [5.22, 2.79, 38.12], [2.56, 5.31, 38.12], [5.22, 5.31, 36.78], [2.56, 2.79, 36.78], [5.22, 5.31, 35.03], [2.56, 2.79, 35.03], [4.11, 3.83, 35.03], [1.02, 1.76, 35.03], [3.68, 1.31, 35.03], [1.44, 4.27, 35.03], [5.22, 5.31, 33.28], [2.56, 2.79, 33.28], [5.22, 2.79, 31.94], [2.56, 5.31, 31.94], [5.23, 5.34, 30.62], [2.54, 2.77, 30.64], [5.23, 5.3, 28.85], [2.56, 2.79, 28.88], [4.04, 3.9, 28.94], [1.09, 1.68, 28.85], [3.73, 1.37, 28.9], [1.4, 4.21, 28.9], [5.22, 5.26, 27.1], [2.61, 2.83, 27.13], [2.57, 5.33, 26.35], [5.23, 7.83, 43.74], [5.21, 0.29, 43.0], [2.56, 7.81, 43.01], [5.21, 0.28, 41.23], [2.55, 7.82, 41.25], [4.06, 8.9, 41.24], [1.04, 6.74, 41.24], [3.73, 6.4, 41.22], [1.37, 9.24, 41.25], [5.22, 0.27, 39.48], [2.54, 7.83, 39.5], [5.22, 7.82, 38.12], [2.56, 0.28, 38.12], [5.22, 0.28, 36.78], [2.56, 7.82, 36.78], [5.22, 0.28, 35.03], [2.56, 7.82, 35.03], [4.11, 8.86, 35.03], [1.02, 6.79, 35.03], [3.68, 6.34, 35.03], [1.44, 9.3, 35.03], [5.22, 0.28, 33.28], [2.56, 7.82, 33.28], [5.22, 7.82, 31.94], [2.56, 0.28, 31.94], [5.24, 0.29, 30.62], [2.54, 7.8, 30.63], [5.22, 0.27, 28.85], [2.56, 7.82, 28.87], [4.03, 8.93, 28.92], [1.09, 6.71, 28.86], [3.73, 6.4, 28.87], [1.39, 9.24, 28.89], [5.19, 0.24, 27.1], [2.56, 7.85, 27.11], [2.52, 0.31, 26.38]], "relaxed_positions_A": [[2.85, 0.12, 6.9], [2.47, 5.15, 6.9], [1.08, 2.62, 6.92], [4.24, 7.65, 6.93], [2.64, 1.85, 6.66], [2.68, 6.88, 6.66], [0.9, 4.35, 6.74], [4.42, 9.38, 6.74], [0.02, 10.05, 8.17], [5.3, 5.02, 8.17], [3.54, 2.51, 8.15], [1.78, 7.54, 8.15], [5.3, 1.87, 8.19], [0.02, 6.9, 8.19], [3.55, 4.39, 8.19], [1.77, 9.42, 8.19], [2.67, 10.06, 9.76], [2.65, 5.03, 9.76], [0.88, 2.52, 9.76], [4.44, 7.55, 9.76], [2.66, 1.89, 9.73], [2.66, 6.92, 9.73], [0.87, 4.41, 9.74], [4.45, 9.44, 9.75], [0.0, 10.06, 11.28], [5.32, 5.03, 11.28], [3.55, 2.51, 11.28], [1.78, 7.54, 11.28], [5.32, 1.88, 11.28], [0.0, 6.91, 11.28], [3.55, 4.41, 11.28], [1.78, 9.44, 11.28], [2.66, 10.06, 12.82], [2.66, 5.03, 12.82], [0.89, 2.52, 12.82], [4.44, 7.55, 12.82], [2.66, 1.88, 12.82], [2.66, 6.92, 12.82], [0.89, 4.41, 12.82], [4.44, 9.44, 12.82], [0.0, 10.06, 14.35], [0.0, 5.03, 14.35], [3.55, 2.52, 14.35], [1.77, 7.55, 14.35], [0.0, 1.88, 14.35], [0.0, 6.92, 14.35], [3.55, 4.41, 14.35], [1.77, 9.44, 14.35], [2.66, 10.06, 15.89], [2.66, 5.03, 15.89], [0.89, 2.52, 15.89], [4.44, 7.55, 15.89], [2.66, 1.88, 15.89], [2.66, 6.92, 15.89], [0.89, 4.41, 15.89], [4.44, 9.44, 15.89], [0.0, 10.06, 17.43], [0.0, 5.03, 17.43], [3.55, 2.52, 17.43], [1.77, 7.55, 17.43], [0.0, 1.88, 17.43], [0.0, 6.92, 17.43], [3.55, 4.41, 17.43], [1.77, 9.44, 17.43], [2.66, 10.06, 18.96], [2.66, 5.03, 18.96], [0.88, 2.51, 18.97], [4.44, 7.54, 18.97], [2.66, 1.88, 18.96], [2.66, 6.91, 18.96], [0.89, 4.41, 18.97], [4.44, 9.44, 18.97], [0.01, 10.06, 20.5], [5.31, 5.03, 20.5], [3.55, 2.52, 20.49], [1.77, 7.55, 20.49], [0.01, 1.89, 20.52], [5.32, 6.92, 20.52], [3.53, 4.41, 20.5], [1.79, 9.44, 20.5], [2.67, 10.05, 22.07], [2.65, 5.01, 22.07], [0.88, 2.5, 22.12], [4.44, 7.53, 22.12], [2.64, 1.86, 22.06], [2.68, 6.89, 22.06], [0.89, 4.39, 22.07], [4.42, 9.42, 22.07], [0.16, 0.11, 23.39], [5.15, 5.14, 23.39], [3.74, 2.61, 23.34], [1.58, 7.64, 23.34], [5.32, 1.85, 23.61], [0.0, 6.88, 23.61], [3.57, 4.34, 23.51], [1.74, 9.37, 23.5], [5.23, 2.79, 43.73], [5.21, 5.31, 42.98], [2.57, 2.77, 43.0], [5.22, 5.3, 41.22], [2.56, 2.78, 41.24], [4.07, 3.86, 41.23], [1.05, 1.7, 41.23], [3.74, 1.36, 41.21], [1.38, 4.2, 41.24], [5.23, 5.29, 39.47], [2.55, 2.79, 39.48], [5.23, 2.78, 38.11], [2.57, 5.3, 38.11], [5.23, 5.3, 36.77], [2.57, 2.78, 36.77], [5.23, 5.3, 35.02], [2.57, 2.78, 35.02], [4.11, 3.82, 35.02], [1.02, 1.74, 35.02], [3.68, 1.3, 35.02], [1.45, 4.26, 35.02], [5.23, 5.3, 33.27], [2.57, 2.78, 33.27], [5.23, 2.78, 31.93], [2.57, 5.3, 31.93], [5.25, 5.33, 30.58], [2.55, 2.76, 30.6], [5.24, 5.29, 28.82], [2.58, 2.78, 28.84], [4.06, 3.88, 28.89], [1.09, 1.68, 28.79], [3.73, 1.35, 28.84], [1.42, 4.21, 28.85], [5.23, 5.24, 27.06], [2.62, 2.82, 27.09], [2.58, 5.33, 26.39], [5.23, 7.82, 43.73], [5.21, 0.28, 42.98], [2.57, 7.8, 43.0], [5.22, 0.27, 41.22], [2.56, 7.81, 41.24], [4.07, 8.89, 41.23], [1.05, 6.73, 41.23], [3.74, 6.39, 41.21], [1.38, 9.23, 41.24], [5.23, 0.26, 39.47], [2.55, 7.82, 39.48], [5.23, 7.81, 38.11], [2.57, 0.27, 38.11], [5.23, 0.27, 36.77], [2.57, 7.81, 36.77], [5.23, 0.27, 35.02], [2.57, 7.81, 35.02], [4.11, 8.85, 35.02], [1.02, 6.78, 35.02], [3.68, 6.33, 35.02], [1.45, 9.29, 35.02], [5.23, 0.27, 33.27], [2.57, 7.81, 33.27], [5.23, 7.81, 31.93], [2.57, 0.27, 31.93], [5.25, 0.29, 30.57], [2.55, 7.79, 30.59], [5.23, 0.26, 28.82], [2.57, 7.81, 28.84], [4.05, 8.91, 28.88], [1.09, 6.71, 28.8], [3.73, 6.38, 28.82], [1.41, 9.24, 28.84], [5.2, 0.22, 27.06], [2.59, 7.84, 27.08], [2.53, 0.3, 26.4]], "largest_force_eV_per_A": 0.035}, "notes_on_the_results": {"warnings": ["RbAlF₄'s bare levels, and so the dipole, are those of its partly filled plane, and may be far from a real surface's. So may the line-up, where the crystals hardly bond."]}, "run_times": ["structure search with the learned potential PET-MAD and D3 (168 atoms): 845 s on 16 vCPUs (AMD EPYC).", "r²SCAN+rVV10 potentials and edges of a bulk crystal in our DFT code, 2 runs (8 to 12 atoms): 7 to 9 s each on 16 vCPUs (AMD EPYC).", "HSE06 band edges of a bulk crystal in our DFT code, 2 runs (8 to 12 atoms): 6 to 9 s each on 16 vCPUs (AMD EPYC).", "r²SCAN+rVV10 relaxation of a slab in our DFT code, 3 runs (72 to 168 atoms): 51 to 1,093 s each on 16 vCPUs (AMD EPYC, Intel Xeon).", "r²SCAN+rVV10 single point of a slab in our DFT code, 3 runs (72 to 168 atoms): 18 to 102 s each on 16 vCPUs (AMD EPYC, Intel Xeon)."]}